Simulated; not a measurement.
{"series": "Core-level shifts of Si in zinc-blende GaAs", "what_changes": "its site, its partner and the charge", "about": "These values are gathered from the members' own records, and the series may have further members that aren't given here. A pair of members is compared in the methods that have both. The methods disagree on it if two put it in opposite orders, each by more than any stated margin, and it's otherwise too close to tell if one is within that margin. Signs are counted likewise. A percentage is null where the mean size is within the margin. Agreement between methods doesn't show that they're right.", "quantities": [{"quantity": "its Si 2p shift, against the line of Si_Ga(+1) in the same crystal, in eV", "methods_and_checks": ["Each is a ΔSCF shift in VASP, with a whole core hole, on r²SCAN's structure in a cell of 216 sites, and is positive for a higher binding energy. A small v is a vacancy. This method missed its lab check: r²SCAN's shifts of hosts' atoms were a mean 56% off those measured for the same bonds at surfaces, at interfaces and in films, mostly too large at charged defects and too small at neutral ones, and its shifts of guests were 89% off. That of Si–H in silicon had the wrong sign, and no metal's line was checked. In our tests on a few gas molecules, the frozen core of this PAW file for Si made Si 2p shifts about 10% larger than all-electron ΔSCF's in PySCF with bonds to F or Cl, and about 20% with bonds to O. With one k-point, atoms that should be alike beside a deep defect in silicon can differ in their places and shifts, and the most shifted of them is the one given. This host's narrow gap probably gives it the same error."], "members": [{"member": "As_Ga–Si_Ga(+1)", "note": "The Si has 4 As at 2.32 to 2.40 Å. With the hole in the reference the far atoms feel only part of the charge that they do of a hole in the perfect crystal (73% in PBEsol). So some charge may have fallen towards that hole, or another final state may lie close by, and this shift is less sure.", "r²SCAN": -0.21, "HSE06": -0.22, "PBEsol": -0.18}, {"member": "Be_Ga–Si_Ga(0)", "note": "The Si has 4 As at 2.39 to 2.41 Å. With the hole in the reference the far atoms feel only part of the charge that they do of a hole in the perfect crystal (73% in PBEsol). So some charge may have fallen towards that hole, or another final state may lie close by, and this shift is less sure.", "r²SCAN": -0.27, "HSE06": -0.27, "PBEsol": -0.25}, {"member": "C_As–Si_Ga(0)", "note": "The Si has 1 C at 1.90 Å and 3 As at 2.45 Å. With the hole in the reference the far atoms feel only part of the charge that they do of a hole in the perfect crystal (73% in PBEsol). So some charge may have fallen towards that hole, or another final state may lie close by, and this shift is less sure.", "r²SCAN": -0.2, "HSE06": -0.18, "PBEsol": -0.18}, {"member": "Cu_Ga–Si_Ga(-1)", "note": "The Si has 4 As at 2.37 to 2.41 Å. With the hole in the reference the far atoms feel only part of the charge that they do of a hole in the perfect crystal (73% in PBEsol). So some charge may have fallen towards that hole, or another final state may lie close by, and this shift is less sure.", "r²SCAN": -0.61, "HSE06": -0.6, "PBEsol": -0.56}, {"member": "Ga_As–Si_As(-1)", "note": "The Si has 4 Ga at 2.38 to 2.45 Å. With the hole the far atoms feel only part of the charge that they do of a hole in the perfect crystal (74% in PBEsol). So some charge may have fallen towards that hole, or another final state may lie close by, and this shift is less sure. With the hole in the reference the far atoms feel only part of the charge that they do of a hole in the perfect crystal (73% in PBEsol). So some charge may have fallen towards that hole, or another final state may lie close by, and this shift is less sure.", "r²SCAN": -2.67, "HSE06": -2.68, "PBEsol": -2.4}, {"member": "Mg_Ga–Si_Ga(0)", "note": "The Si has 4 As at 2.35 to 2.40 Å. With the hole in the reference the far atoms feel only part of the charge that they do of a hole in the perfect crystal (73% in PBEsol). So some charge may have fallen towards that hole, or another final state may lie close by, and this shift is less sure.", "r²SCAN": -0.26, "HSE06": -0.27, "PBEsol": -0.25}, {"member": "N_As–Si_As(-1)", "note": "The Si has 4 Ga at 2.37 to 2.42 Å. With the hole in the reference the far atoms feel only part of the charge that they do of a hole in the perfect crystal (73% in PBEsol). So some charge may have fallen towards that hole, or another final state may lie close by, and this shift is less sure.", "r²SCAN": -2.94, "HSE06": -2.98, "PBEsol": -2.63}, {"member": "N_As–Si_Ga(-1)", "note": "The Si has 1 N at 1.72 Å, 1 Ga at 2.48 Å and 2 As at 2.57 Å. With the hole in the reference the far atoms feel only part of the charge that they do of a hole in the perfect crystal (73% in PBEsol). So some charge may have fallen towards that hole, or another final state may lie close by, and this shift is less sure.", "r²SCAN": -0.95, "HSE06": -0.91, "PBEsol": -0.87}, {"member": "O_As–Si_As(0)", "note": "The Si has 4 Ga at 2.34 to 2.40 Å. With the hole in the reference the far atoms feel only part of the charge that they do of a hole in the perfect crystal (73% in PBEsol). So some charge may have fallen towards that hole, or another final state may lie close by, and this shift is less sure.", "r²SCAN": -2.61, "HSE06": -2.65, "PBEsol": -2.33}, {"member": "O_As–Si_Ga(+2)", "note": "The Si has 1 O at 1.63 Å and 3 As at 2.40 to 2.48 Å. With the hole in the reference the far atoms feel only part of the charge that they do of a hole in the perfect crystal (73% in PBEsol). So some charge may have fallen towards that hole, or another final state may lie close by, and this shift is less sure.", "r²SCAN": 0.54, "HSE06": 0.55, "PBEsol": 0.48}, {"member": "O_As–Si_Ga(0)", "note": "The Si has 1 O at 1.62 Å and 3 As at 2.37 to 2.51 Å. With the hole in the reference the far atoms feel only part of the charge that they do of a hole in the perfect crystal (73% in PBEsol). So some charge may have fallen towards that hole, or another final state may lie close by, and this shift is less sure.", "HSE06": 0.03}, {"member": "S_As–Si_As(0)", "note": "The Si has 4 Ga at 2.37 to 2.39 Å. With the hole in the reference the far atoms feel only part of the charge that they do of a hole in the perfect crystal (73% in PBEsol). So some charge may have fallen towards that hole, or another final state may lie close by, and this shift is less sure.", "r²SCAN": -2.7, "HSE06": -2.74, "PBEsol": -2.41}, {"member": "S_As–Si_Ga(0)", "note": "The Si has 3 As at 2.44 to 2.45 Å and 1 S at 3.10 Å. With the hole the far atoms feel only part of the charge that they do of a hole in the perfect crystal (70% in PBEsol). So some charge may have fallen towards that hole, or another final state may lie close by, and this shift is less sure. With the hole in the reference the far atoms feel only part of the charge that they do of a hole in the perfect crystal (73% in PBEsol). So some charge may have fallen towards that hole, or another final state may lie close by, and this shift is less sure.", "r²SCAN": -1.72, "HSE06": -1.72, "PBEsol": -1.49}, {"member": "Se_As–Si_As(0)", "note": "The Si has 4 Ga at 2.37 to 2.38 Å. With the hole in the reference the far atoms feel only part of the charge that they do of a hole in the perfect crystal (73% in PBEsol). So some charge may have fallen towards that hole, or another final state may lie close by, and this shift is less sure.", "r²SCAN": -2.72, "HSE06": -2.76, "PBEsol": -2.42}, {"member": "Si_As(-1)", "note": "The Si has 4 Ga at 2.37 to 2.38 Å. With the hole in the reference the far atoms feel only part of the charge that they do of a hole in the perfect crystal (73% in PBEsol). So some charge may have fallen towards that hole, or another final state may lie close by, and this shift is less sure.", "r²SCAN": -3.0, "HSE06": -3.05, "PBEsol": -2.69}, {"member": "Si_As–H_i(0)", "note": "The Si has 1 H at 1.53 Å and 3 Ga at 2.38 Å. With the hole in the reference the far atoms feel only part of the charge that they do of a hole in the perfect crystal (73% in PBEsol). So some charge may have fallen towards that hole, or another final state may lie close by, and this shift is less sure.", "r²SCAN": -2.07, "HSE06": -2.09, "PBEsol": -1.87}, {"member": "Si_As–Li_i(0)", "note": "The Si has 4 Ga at 2.38 to 2.42 Å and 1 Li at 2.46 Å. With the hole in the reference the far atoms feel only part of the charge that they do of a hole in the perfect crystal (73% in PBEsol). So some charge may have fallen towards that hole, or another final state may lie close by, and this shift is less sure.", "r²SCAN": -2.59, "HSE06": -2.62, "PBEsol": -2.3}, {"member": "Si_As–Si_Ga(0), its first Si", "note": "The Si has 1 Si at 2.34 Å and 3 Ga at 2.40 Å. With the hole in the reference the far atoms feel only part of the charge that they do of a hole in the perfect crystal (73% in PBEsol). So some charge may have fallen towards that hole, or another final state may lie close by, and this shift is less sure.", "r²SCAN": -2.39, "HSE06": -2.42, "PBEsol": -2.13}, {"member": "Si_As–Si_Ga(0), its second Si", "note": "The Si has 1 Si at 2.34 Å and 3 As at 2.40 to 2.41 Å. With the hole in the reference the far atoms feel only part of the charge that they do of a hole in the perfect crystal (73% in PBEsol). So some charge may have fallen towards that hole, or another final state may lie close by, and this shift is less sure.", "r²SCAN": -0.66, "HSE06": -0.66, "PBEsol": -0.6}, {"member": "Si_As–Sn_Ga(0)", "note": "The Si has 3 Ga at 2.38 Å and 1 Sn at 2.53 Å. With the hole in the reference the far atoms feel only part of the charge that they do of a hole in the perfect crystal (73% in PBEsol). So some charge may have fallen towards that hole, or another final state may lie close by, and this shift is less sure.", "r²SCAN": -2.45, "HSE06": -2.48, "PBEsol": -2.18}, {"member": "Si_As–Te_As(0)", "note": "The Si has 4 Ga at 2.36 to 2.38 Å. With the hole in the reference the far atoms feel only part of the charge that they do of a hole in the perfect crystal (73% in PBEsol). So some charge may have fallen towards that hole, or another final state may lie close by, and this shift is less sure.", "r²SCAN": -2.72, "HSE06": -2.76, "PBEsol": -2.43}, {"member": "Si_As–v_As(+2)", "note": "The Si has 4 Ga at 2.33 to 2.42 Å. With the hole in the reference the far atoms feel only part of the charge that they do of a hole in the perfect crystal (73% in PBEsol). So some charge may have fallen towards that hole, or another final state may lie close by, and this shift is less sure.", "r²SCAN": -2.17, "HSE06": -2.21, "PBEsol": -1.91}, {"member": "Si_As–v_As(0)", "note": "The Si has 4 Ga at 2.34 to 2.41 Å. With the hole in the reference the far atoms feel only part of the charge that they do of a hole in the perfect crystal (73% in PBEsol). So some charge may have fallen towards that hole, or another final state may lie close by, and this shift is less sure.", "r²SCAN": -2.58, "HSE06": -2.61, "PBEsol": -2.3}, {"member": "Si_Ga–H_i(0)", "note": "The Si has 1 H at 1.53 Å and 4 As at 2.39 to 2.80 Å. With the hole in the reference the far atoms feel only part of the charge that they do of a hole in the perfect crystal (73% in PBEsol). So some charge may have fallen towards that hole, or another final state may lie close by, and this shift is less sure.", "r²SCAN": -0.75, "HSE06": -0.74, "PBEsol": -0.72}, {"member": "Si_Ga–Zn_Ga(0)", "note": "The Si has 4 As at 2.37 to 2.40 Å. With the hole in the reference the far atoms feel only part of the charge that they do of a hole in the perfect crystal (73% in PBEsol). So some charge may have fallen towards that hole, or another final state may lie close by, and this shift is less sure.", "r²SCAN": -0.28, "HSE06": -0.28, "PBEsol": -0.26}, {"member": "Si_Ga–v_As(0)", "note": "The Si has 3 As at 2.45 to 2.46 Å. With the hole the far atoms feel only part of the charge that they do of a hole in the perfect crystal (74% in PBEsol). So some charge may have fallen towards that hole, or another final state may lie close by, and this shift is less sure. With the hole in the reference the far atoms feel only part of the charge that they do of a hole in the perfect crystal (73% in PBEsol). So some charge may have fallen towards that hole, or another final state may lie close by, and this shift is less sure.", "r²SCAN": -1.46, "HSE06": -1.45, "PBEsol": -1.27}, {"member": "Si_Ga–v_Ga(-2)", "note": "The Si has 4 As at 2.36 to 2.42 Å. With the hole in the reference the far atoms feel only part of the charge that they do of a hole in the perfect crystal (73% in PBEsol). So some charge may have fallen towards that hole, or another final state may lie close by, and this shift is less sure.", "r²SCAN": -0.86, "HSE06": -0.88, "PBEsol": -0.81}]}]}